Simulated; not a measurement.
{"reaction": "SiHCl3 + Al(N(CH3)2)3 → SiCl3N(CH3)2 + AlH(N(CH3)2)2", "what": "Exchange of ligands in the gas: H on Si changes places with N(CH3)2 on the Al of Al(N(CH3)2)3.", "about": "One reaction of two uncharged molecules in the gas. The first is a precursor for atomic layer or chemical vapour deposition, a fragment of one or the product of its earlier exchanges, and the other a co-reactant, etchant, by-product or radical that it may meet. Such reactions run where doses overlap, and are only analogues of those on a surface. The reaction was listed by rule, so the same pair may react faster in another way, and its molecules may never have been made. Each is taken as a monomer, though some, such as BH3 and many of Al's, dimerise. Formulas show which atoms are joined, and no multiple bonds.", "method": {"program": "PySCF 2.15.1, in Gaussian basis sets with density fitting. Elements beyond Kr have scalar-relativistic core potentials, and lighter ones no relativity.", "search": "The learned potential OrbMol-v2 searched each molecule's shapes, conformers and spins. It sought the path from random guesses with the bonds half made, and by drawing the free molecules together, and followed each saddle down on both sides. Isomers of one complex are taken to interconvert freely.", "structures": "The lowest few forms of each molecule and the lowest path's saddles were relaxed in ωB97X-D3(BJ), in def2-TZVP with def2-SVP on C and H. So were that path's intermediates, and the reactants' complex and the deepest one where the potential binds them by over 34 kJ/mol, in one whole spin. That functional also gave the harmonic vibrations (by finite differences), the dipoles, the Mayer bond orders and the Hirshfeld charges, whose free atoms are spherical, spin-restricted Hartree–Fock ones.", "energies": "Single points on those structures in def2-TZVPD, with no counterpoise correction. ωB97M-V is the main method, and each molecule has the spin that is lowest in it. Open shells are unrestricted, and so is a singlet saddle, pair's complex or molecule with a partly filled d shell, where ωB97X-D3(BJ) finds that lower. Those states were tested for stability only in that functional, from which the others start. The d⁰ molecules of Cr, Ru and Os were tested too, unless a doubt says otherwise, but are taken as open shells only where all four functionals prefer that by 8 kJ/mol or more, since exact exchange favours it. Other singlet molecules are restricted and untested. r²SCAN has no exact exchange, and usually puts barriers too low. Spin–orbit coupling is left out, but for the levels of free O, OH and halogen atoms, which are from separate first-order PBE0 runs in our DFT code.", "thermal_terms": "Ideal gases at 1 bar, of rigid rotors with unscaled harmonic vibrations, each in one conformer. The entropy of modes under about 100 cm⁻¹ is damped by Grimme's formula. All the methods share these terms.", "rates": "Transition-state theory from the free reactants over each saddle, with Eckart's tunnelling. That is in series with their meeting, as hard spheres 5 Å across, and with the products' parting, by detailed balance with such a meeting (or for a single product, with its falling apart at kT/h). They're forward rates, in the limit of high pressure, with any complex in a steady state. An error of 10 kJ/mol changes one eightfold at 300 °C. The shared entropies' error can be tenfold too, and isn't in the spread."}, "known_errors": ["Against measurements on small molecules, ωB97M-V missed three of our five marks. Its reaction enthalpies are off by 7 kJ/mol on average (8%) in 27 cases with no transition metal, which passed, and by 20 (24%) in 14 with one, which missed. Its 16 rates of abstraction are off threefold on average, which passed. Its 12 other rates are off twentyfold, and their changes between like cases by 106%, which missed. The worst are its only two of transition metals: Ti(NMe2)4 with NH3 is ten million times too slow, for no known reason, and Fe(CO)4 with H2, which changes spin, 20,000 times too fast. Its 20 activation energies are off by 7 kJ/mol (42%), which missed. In that order CCSD(T), which lacks that Ti case, is off by 6%, 16%, elevenfold, eightfold and 21%. Four more cases have no calculated rate. Nearly all the rates are of silanes and germanes, and none is of Mo, W, Ru, Rh or Ir, nor of an exchange between centres, a silylation, an addition to an oxo or a transfer of O.", "In 47 random cases with a rate, most of them small, a separate search from other random starts gave one over ten times higher in 1 (2%), by 300,000 times, and over ten times lower in 2.", "DFT refines only the potential's lowest saddle for a stage, unless that fails. "], "molecules": {"SiHCl3": {"spin": "singlet", "reacting_bonds": ["Si–H 1.47 Å, order 0.94"], "charges_e": ["Si +0.35"], "dipole_D": 0.83, "symmetry_number": 3}, "Al(N(CH3)2)3": {"spin": "singlet", "reacting_bonds": ["Al–N 1.78 Å, order 1.11"], "charges_e": ["Al +0.58"], "dipole_D": 0.0, "symmetry_number": 6}, "SiCl3N(CH3)2": {"spin": "singlet", "reacting_bonds": ["Si–N 1.68 Å, order 1.27"], "charges_e": ["Si +0.38"], "dipole_D": 2.63, "symmetry_number": 1}, "AlH(N(CH3)2)2": {"spin": "singlet", "reacting_bonds": ["Al–H 1.58 Å, order 0.98"], "charges_e": ["Al +0.53"], "dipole_D": 0.94, "symmetry_number": 2}}, "reaction_enthalpy_at_298_K_kJ_mol": {"ωB97M-V": -1.4, "PW6B95-D3(BJ)": 1.8, "PBE0-D3(BJ)": -1.1, "r²SCAN-D4": 3.0, "range": "4.4 kJ/mol, of values near zero", "signs": "too near zero to tell"}, "of_which_zero_point_kJ_mol": -2.5, "reaction_entropy_at_298_K_J_mol_K": 25.2, "ωB97M-V_reaction_free_energy_at_1_bar_kJ_mol": {"100 °C": -10.7, "200 °C": -13.1, "300 °C": -15.6, "400 °C": -18.0}, "paths": [{"whole_spin": "singlet", "tries": 344, "path": "The lowest found. A lower one may exist.", "another_search": "Those tries were in two searches, of which the other found no path.", "stages": [{"saddle_between": "the reactants' complex and an intermediate with both the old and the new bonds, by descents in DFT", "imaginary_mode_cm-1": "129i", "enthalpy_over_the_free_reactants_at_298_K_kJ_mol": {"ωB97M-V": 9.1, "PW6B95-D3(BJ)": 6.6, "PBE0-D3(BJ)": 5.6, "r²SCAN-D4": 10.9, "range": "5.3 kJ/mol, 66% of their mean size", "signs": "agree"}, "of_which_zero_point_kJ_mol": 5.7, "entropy_at_298_K_J_mol_K": -182.7, "parting": ["Si–H 1.48 Å, order 0.79", "Al–N 1.83 Å, order 0.91"], "forming": ["Si–N 2.62 Å, order 0.21", "Al–H 2.11 Å, order 0.16"], "other_bonds_between_the_two": ["Si–Al 3.01 Å, order 0.12"], "charge_on_the_first_reactants_atoms_e": 0.0, "structure_Å": "Cl 0.00 0.00 0.00; Si -0.76 -1.93 -0.05; H -0.99 -1.97 -1.51; Cl -2.43 -1.78 1.08; Cl 0.74 -2.99 0.80; Al -2.43 -3.41 -2.07; C -0.55 -5.19 -1.08; H 0.07 -5.46 -0.21; H -0.92 -6.13 -1.53; H 0.11 -4.71 -1.82; N -1.65 -4.31 -0.68; C -2.38 -4.92 0.42; H -2.74 -5.93 0.16; H -3.25 -4.31 0.71; H -1.73 -5.02 1.31; C -4.37 -1.50 -2.65; H -4.57 -0.66 -1.96; H -3.54 -1.21 -3.31; H -5.28 -1.63 -3.29; N -4.05 -2.72 -1.93; C -5.12 -3.12 -1.04; H -6.08 -3.20 -1.58; H -4.92 -4.10 -0.59; H -5.28 -2.39 -0.22; C -0.25 -3.18 -3.98; H -0.08 -2.31 -4.64; H 0.17 -4.07 -4.50; H 0.36 -3.02 -3.08; N -1.65 -3.33 -3.67; C -2.47 -3.38 -4.87; H -2.19 -4.23 -5.52; H -3.53 -3.49 -4.61; H -2.37 -2.46 -5.47"}], "lowest_complexes_found": [{"what": "the products' complex", "enthalpy_over_the_free_reactants_at_298_K_kJ_mol": {"ωB97M-V": -62.0, "PW6B95-D3(BJ)": -57.2, "PBE0-D3(BJ)": -56.9, "r²SCAN-D4": -50.5, "range": "11.5 kJ/mol, 20% of their mean size", "signs": "agree"}, "entropy_at_298_K_J_mol_K": -189.6, "parting": ["Si–H 3.64 Å, order 0.00", "Al–N 2.12 Å, order 0.41"], "forming": ["Si–N 1.76 Å, order 1.03", "Al–H 1.59 Å, order 1.03"], "charge_on_the_first_reactants_atoms_e": 0.01}]}], "rates": {"°C": [100, 200, 300, 400], "log10_rate_constant_cm3_per_molecule_and_s": {"ωB97M-V": [-17.3, -16.9, -16.7, -16.5], "PW6B95-D3(BJ)": [-17.0, -16.7, -16.5, -16.3], "PBE0-D3(BJ)": [-16.8, -16.6, -16.4, -16.2], "r²SCAN-D4": [-17.6, -17.1, -16.8, -16.6], "range": [0.8, 0.5, 0.4, 0.4]}, "ωB97M-V_log10_chance_per_collision": [-7.7, -7.4, -7.2, -7.0], "ωB97M-V_limited_at_300_°C_by": "a saddle", "ωB97M-V_tunnelling_factor_at_the_highest_saddle": [1.0, 1.0, 1.0, 1.0]}, "doubts": ["Some of these results are doubtful; see the notes after them."], "notes_on_the_results": {"doubts": ["In DFT the singlet path stops at an intermediate, and the rest of the way wasn't followed, so a higher saddle may have been missed.", "Only one of the two searches found the lowest saddle, and it found no other near it. So this pair's saddles are easily missed, and a far lower one may exist."]}, "run_times": ["search over shapes, conformers and spins, with the learned potential OrbMol-v2, 3 runs (5 to 20 atoms): 15 to 103 s each on 4 vCPUs (AMD EPYC).", "ωB97X-D3(BJ) relaxations and vibrations, and single points in four functionals, in PySCF, 3 runs (5 to 20 atoms): 83 to 1,255 s each on 8 vCPUs (AMD EPYC, Intel Xeon).", "search over shapes, conformers and spins, with the learned potential OrbMol-v2 (28 atoms): 123 s on 16 vCPUs (AMD EPYC).", "ωB97X-D3(BJ) relaxations and vibrations, and single points in four functionals, in PySCF (28 atoms): 1,302 s on 16 vCPUs (AMD EPYC).", "search for a reaction's path, with the learned potential OrbMol-v2, 2 runs (33 atoms): 1,525 to 4,195 s each on 16 vCPUs (AMD EPYC, Intel Xeon).", "ωB97X-D3(BJ) relaxation of a complex, its vibrations, and single points in four functionals, in PySCF, 2 runs (33 atoms): 3,034 to 4,361 s each on 32 vCPUs (AMD EPYC, Intel Xeon).", "ωB97X-D3(BJ) saddle search and vibrations, and single points in four functionals, in PySCF (33 atoms): 15,212 s on 32 vCPUs (AMD EPYC)."]}